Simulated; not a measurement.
{"reaction": "Ru(dmbd)(CO)2 + C6H5OH → RuH(OC6H5)(dmbd)(CO)2", "site": "C6H5OH stands for a phenolic hydroxyl. The surface is an oxidised carbon mask, or a resist.", "fragment": "Ru(dmbd)(CO)2 is a fragment of the precursor Ru(dmbd)(CO)3, and the cost of making it is left out.", "what": "Oxidative addition. It breaks H–O, and makes Ru–H and Ru–O.", "abbreviations": {"dmbd": "2,3-dimethylbutadiene, C6H10"}, "about": "In area-selective deposition, unwanted growth often starts at a few sites or flaws of the surface that should stay bare. This is one first reaction at such a site, of a precursor, a fragment of one, an inhibitor, a co-reactant or a by-product. The second reactant is a small molecule that stands for one site of a surface, and its other groups only cap the bonds that would go on into the solid. It's free in the gas, so it lacks the solid's stiffness, crowding and neighbouring sites, and a cap that bends round and binds can set a value or a trend. Each molecule is taken as a monomer, though some dimerise, as many of Al's do. The entropies and rates are those of two free molecules, so they don't give a chance of sticking to a surface. The reaction was listed by rule, so the same pair may react faster in another way, and its molecules may never have been made. A complex may be held by a cap, and needn't be the lowest. Formulas show which atoms were joined at the start, and no multiple bonds.", "method": {"program": "PySCF 2.15.1, in Gaussian basis sets with density fitting. Elements beyond Kr have scalar-relativistic core potentials, and lighter ones no relativity.", "search": "The learned potential OrbMol-v2 searched each molecule's shapes, conformers and spins. It sought the path from random guesses with the bonds half made, and by drawing the free molecules together, and followed each saddle down on both sides. Isomers of one complex are taken to interconvert freely.", "structures": "The lowest few forms of each molecule and the lowest path's saddles were relaxed in ωB97X-D3(BJ), in def2-TZVP with def2-SVP on C and H. So were that path's intermediates, and the reactants' complex and the deepest one where the potential binds them by over 34 kJ/mol, in one whole spin. That functional also gave the harmonic vibrations (by finite differences), the dipoles, the Mayer bond orders and the Hirshfeld charges, whose free atoms are spherical, spin-restricted Hartree–Fock ones.", "energies": "Single points on those structures in def2-TZVPD, with no counterpoise correction. ωB97M-V is the main method, and each molecule has the spin that is lowest in it. Open shells are unrestricted, and so is a singlet saddle, pair's complex or molecule with a partly filled d shell, where ωB97X-D3(BJ) finds that lower. Those states were tested for stability only in that functional, from which the others start. The d⁰ molecules of Cr, Ru and Os were tested too, unless a doubt says otherwise, but are taken as open shells only where all four functionals prefer that by 8 kJ/mol or more, since exact exchange favours it. Other singlet molecules are restricted and untested. r²SCAN has no exact exchange, and usually puts barriers too low. Spin–orbit coupling is left out, but for the levels of free O, OH and halogen atoms, which are from separate first-order PBE0 runs in our DFT code.", "thermal_terms": "Ideal gases at 1 bar, of rigid rotors with unscaled harmonic vibrations, each in one conformer. The entropy of modes under about 100 cm⁻¹ is damped by Grimme's formula. All the methods share these terms.", "rates": "Transition-state theory from the free reactants over each saddle, with Eckart's tunnelling. That is in series with their meeting, as hard spheres 5 Å across, and with the products' parting, by detailed balance with such a meeting (or for a single product, with its falling apart at kT/h). They're forward rates, in the limit of high pressure, with any complex in a steady state. An error of 10 kJ/mol changes one eightfold at 300 °C. The shared entropies' error can be tenfold too, and isn't in the spread."}, "known_errors": ["Against measurements on small molecules, ωB97M-V missed three of our five marks. Its reaction enthalpies are off by 7 kJ/mol on average (8%) in 27 cases with no transition metal, which passed, and by 20 (24%) in 14 with one, which missed. Its 16 rates of abstraction are off threefold on average, which passed. Its 12 other rates are off twentyfold, and their changes between like cases by 106%, which missed. The worst are its only two of transition metals: Ti(NMe2)4 with NH3 is ten million times too slow, for no known reason, and Fe(CO)4 with H2, which changes spin, 20,000 times too fast. Its 20 activation energies are off by 7 kJ/mol (42%), which missed. In that order CCSD(T), which lacks that Ti case, is off by 6%, 16%, elevenfold, eightfold and 21%. Four more cases have no calculated rate. Nearly all the rates are of silanes and germanes, and none is of Mo, W, Ru, Rh or Ir, nor of an exchange between centres, a silylation, an addition to an oxo or a transfer of O.", "In 47 random cases with a rate, most of them small, a separate search from other random starts gave one over ten times higher in 1 (2%), by 300,000 times, and over ten times lower in 2.", "DFT refines only the potential's lowest saddle for a stage, unless that fails. ", "No site's model was checked against a measurement on a surface. So a small difference between two sites may be chance."], "molecules": {"Ru(dmbd)(CO)2": {"spin": "singlet", "charges_e": ["Ru +0.30"], "dipole_D": 3.22, "symmetry_number": 1}, "C6H5OH": {"spin": "singlet", "reacting_bonds": ["H–O 0.96 Å, order 0.96"], "dipole_D": 1.35, "symmetry_number": 1}, "RuH(OC6H5)(dmbd)(CO)2": {"search": "This form is from a further search, which made its ligands change places. It's 26 kJ/mol under the first search's in ωB97M-V, from which the path was sought.", "spin": "singlet", "reacting_bonds": ["Ru–H 1.57 Å, order 0.87", "Ru–O 2.07 Å, order 0.47"], "charges_e": ["Ru +0.33"], "dipole_D": 5.67, "symmetry_number": 1}}, "the_parted_bond_in_the_product": "H–O 2.51 Å, order 0.00", "reaction_enthalpy_at_298_K_kJ_mol": {"ωB97M-V": -35.5, "PW6B95-D3(BJ)": -25.2, "PBE0-D3(BJ)": -17.1, "r²SCAN-D4": -37.8, "range": "20.7 kJ/mol, 72% of their mean size", "signs": "agree"}, "of_which_zero_point_kJ_mol": -1.4, "reaction_entropy_at_298_K_J_mol_K": -194.9, "ωB97M-V_reaction_free_energy_at_1_bar_kJ_mol": {"100 °C": 37.7, "200 °C": 57.7, "300 °C": 77.6, "400 °C": 97.3}, "paths": [{"whole_spin": "singlet", "tries": 312, "path": "The lowest found. A lower one may exist.", "stages": [{"saddle_between": "the reactants' complex and the product, by descents on the potential, whose saddle is like this one", "imaginary_mode_cm-1": "1118i", "enthalpy_over_the_free_reactants_at_298_K_kJ_mol": {"ωB97M-V": 66.9, "PW6B95-D3(BJ)": 80.7, "PBE0-D3(BJ)": 75.3, "r²SCAN-D4": 59.8, "range": "20.9 kJ/mol, 30% of their mean size", "signs": "agree"}, "of_which_zero_point_kJ_mol": -9.0, "entropy_at_298_K_J_mol_K": -192.6, "parting": ["H–O 1.52 Å, order 0.21"], "forming": ["Ru–H 1.60 Å, order 0.62", "Ru–O 2.16 Å, order 0.49"], "charge_on_the_first_reactants_atoms_e": 0.27, "structure_Å": "Ru 0.00 0.00 0.00; C 1.39 1.16 -1.14; H 2.39 1.36 -0.75; H 0.90 2.05 -1.55; C 1.20 -0.12 -1.76; C 2.35 -1.07 -1.97; H 3.16 -0.84 -1.26; H 2.07 -2.12 -1.84; H 2.76 -0.94 -2.99; C -0.17 -0.45 -2.11; C -1.15 0.53 -1.79; H -2.19 0.22 -1.83; H -0.97 1.59 -2.00; C -0.58 -1.80 -2.65; H 0.13 -2.60 -2.39; H -0.65 -1.74 -3.75; H -1.57 -2.07 -2.26; C 1.32 -0.48 1.29; O 2.17 -0.73 2.01; C -0.75 1.53 1.05; O -1.19 2.39 1.64; O -1.55 -1.39 0.58; H -0.14 -1.59 0.05; C -1.65 -1.62 1.91; C -2.60 -0.91 2.66; H -3.23 -0.18 2.15; C -2.75 -1.16 4.02; H -3.50 -0.60 4.59; C -1.94 -2.10 4.67; H -2.06 -2.29 5.74; C -1.00 -2.81 3.92; H -0.37 -3.56 4.41; C -0.85 -2.58 2.55; H -0.12 -3.14 1.97"}], "lowest_complexes_found": [{"what": "the reactants' complex", "enthalpy_over_the_free_reactants_at_298_K_kJ_mol": {"ωB97M-V": -74.8, "PW6B95-D3(BJ)": -64.1, "PBE0-D3(BJ)": -69.9, "r²SCAN-D4": -71.0, "range": "10.7 kJ/mol, 15% of their mean size", "signs": "agree"}, "entropy_at_298_K_J_mol_K": -195.7, "parting": ["H–O 0.97 Å, order 0.95"], "forming": ["Ru–H 4.60 Å, order 0.00", "Ru–O 3.89 Å, order 0.00"], "other_bonds_between_the_two": ["Ru–C 2.44 Å, order 0.31", "Ru–C 2.56 Å, order 0.24"], "charge_on_the_first_reactants_atoms_e": -0.07}]}], "rates": {"°C": [100, 200, 300, 400], "log10_rate_constant_cm3_per_molecule_and_s": {"ωB97M-V": [-25.6, -23.7, -22.4, -21.5], "PW6B95-D3(BJ)": [-27.5, -25.2, -23.7, -22.5], "PBE0-D3(BJ)": [-26.8, -24.6, -23.2, -22.1], "r²SCAN-D4": [-24.6, -22.9, -21.7, -20.9], "range": [2.9, 2.3, 2.0, 1.6]}, "ωB97M-V_log10_chance_per_collision": [-16.0, -14.2, -12.9, -12.0], "ωB97M-V_limited_at_300_°C_by": "a saddle", "ωB97M-V_tunnelling_factor_at_the_highest_saddle": [2.5, 1.7, 1.4, 1.3]}, "doubts": ["Some of these results are doubtful; see the notes after them."], "notes_on_the_results": {"doubts": ["On the potential the singlet saddle's descent towards the products stops in a strained form, about 28 kJ/mol over them. The way between the two wasn't sought, so the barrier may be higher."]}, "run_times": ["search over shapes, conformers and spins, with the learned potential OrbMol-v2, 2 runs (13 to 21 atoms): 37 to 119 s each on 4 vCPUs (AMD EPYC).", "ωB97X-D3(BJ) relaxations and vibrations, and single points in four functionals, in PySCF (21 atoms): 2,797 s on 8 vCPUs (AMD EPYC).", "ωB97X-D3(BJ) relaxations and vibrations, and single points in four functionals, in PySCF (13 atoms): 454 s on 4 vCPUs (Intel Xeon).", "search over shapes, conformers and spins, with the learned potential OrbMol-v2 (34 atoms): 269 s on 16 vCPUs (AMD EPYC).", "ωB97X-D3(BJ) relaxations and vibrations, and single points in four functionals, in PySCF, 3 runs (34 atoms): 12,383 to 15,240 s each on 16 vCPUs (AMD EPYC, Intel Xeon).", "search for a reaction's path, with the learned potential OrbMol-v2, 3 runs (34 atoms): 1,568 to 3,335 s each on 16 vCPUs (AMD EPYC, Intel Xeon).", "ωB97X-D3(BJ) saddle search and vibrations, and single points in four functionals, in PySCF (34 atoms): 7,144 s on 16 vCPUs (AMD EPYC).", "ωB97X-D3(BJ) relaxation of a complex, its vibrations, and single points in four functionals, in PySCF (34 atoms): 10,849 s on 16 vCPUs (Intel Xeon).", "search for forms with the ligands in other places, with the learned potential OrbMol-v2 (34 atoms): 82 s on 4 vCPUs (Intel Xeon)."]}